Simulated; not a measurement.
{"formula": "Sr3As2", "space_group": "Pnma", "property": "phonon spectrum", "method": {"name": "harmonic phonons by finite displacements in r²SCAN+rVV10", "program": "The DFT code for the forces and phonopy 4.13 for the interpolation, with our own scripts for the force constants and sums", "known_error": "In our tests of r²SCAN on insulators without moments, the highest optical frequency at Γ, without any longitudinal shift, was typically 1.3% from the measured one (91 crystals) and the entropy at 298 K 1.2% (62), with nine in ten within about 6 and 4%, but one soft polar mode was 30% too low."}, "notes": ["The force constants are from frozen waves at 8 distinct wavevectors, on a superlattice that is at least 9 Å across.", "The LO–TO splitting is from Born charges and ε∞ found by perturbation theory with r²SCAN.", "The optical frequencies at Γ are without the shift of the longitudinal modes.", "On a superlattice under 10 Å across the displacements may be off by 5% or more, since it has few of the long waves on which they rest.", "The sums over the modes are given whether or not the crystal survives to each temperature, and leave out anharmonicity and thermal expansion.", "An instability between the calculated wavevectors could be missed, as could a weak one to a uniform strain.", "The Debye temperature is that of a Debye spectrum with the same mean frequency, and can lie far from the usual one, which rests on the sound waves.", "The dispersion's lines are in the reciprocal axes of the conventional cell, and run from Γ up to the wave that doubles the primitive cell. A point with * is interpolated, which is least sure for the lowest branches, and can make a real mode imaginary. At ζ = 0 the longitudinal modes have their shift for that direction. On a superlattice under 10 Å across, a low mode with * can be off by half or more, as one was in our test of HfVGe.", "Wavevectors q are in the reciprocal axes of the conventional cell.", "The remaining notes are on the crystal's structure and ground state.", "The gap in r²SCAN+rVV10 is typically 20 to 30% too narrow, by our tests."], "structure": {"cell": {"a": 8.126, "b": 4.536, "c": 17.212}, "sites": [["Sr", "4c", 0.0178, 0.25, 0.106], ["Sr", "4c", 0.1425, 0.25, 0.7172], ["Sr", "4c", 0.369, 0.25, 0.9363], ["As", "4c", 0.1537, 0.25, 0.3007], ["As", "4c", 0.2681, 0.25, 0.5448]], "relaxed_in": "r²SCAN+rVV10", "starting_structure": "a guess, made by putting other elements into another crystal's structure, and relaxing or resizing it with learned potentials"}, "values": {"has_imaginary_modes": false, "highest_frequency_cm-1": 202, "optical_frequencies_at_gamma_cm-1": [42, 43, 46, 48, 64, 67, 69, 69, 73, 75, 75, 77, 79, 83, 84, 88, 91, 93, 97, 99, 104, 104, 105, 105, 106, 110, 114, 116, 119, 120, 120, 121, 123, 128, 130, 132, 132, 134, 134, 137, 140, 145, 146, 147, 151, 156, 157, 160, 161, 162, 162, 162, 162, 172, 173, 179, 192], "highest_longitudinal_frequency_at_gamma_cm-1": 202, "frequencies_at_zone_boundary_cm-1": {"q = (0, 0, 1/2)": [23, 23, 24, 24, 37, 37, 60, 60, 65, 65, 71, 71, 76, 76, 82, 82, 85, 85, 87, 87, 96, 96, 103, 103, 105, 105, 106, 106, 113, 113, 119, 119, 120, 120, 120, 120, 128, 128, 132, 132, 135, 135, 141, 141, 146, 146, 155, 155, 158, 158, 161, 161, 162, 162, 162, 162, 177, 177, 191, 191], "q = (1/2, 0, 0)": [45, 45, 45, 45, 55, 55, 56, 56, 60, 60, 66, 66, 70, 70, 78, 78, 78, 78, 90, 90, 95, 95, 102, 102, 103, 103, 107, 107, 109, 109, 113, 113, 114, 114, 126, 126, 126, 126, 128, 128, 131, 131, 144, 144, 147, 147, 153, 153, 158, 158, 162, 162, 162, 162, 174, 174, 179, 179, 189, 189], "q = (1/2, 0, 1/2)": [46, 46, 48, 48, 49, 49, 56, 56, 60, 60, 67, 67, 70, 70, 77, 77, 84, 84, 86, 86, 94, 94, 99, 99, 102, 102, 108, 108, 109, 109, 111, 111, 125, 125, 126, 126, 126, 126, 128, 128, 133, 133, 135, 135, 146, 146, 153, 153, 162, 162, 162, 162, 162, 162, 172, 172, 179, 179, 189, 189], "q = (0, 1/2, 0)": [61, 61, 70, 70, 73, 73, 77, 77, 80, 80, 84, 84, 85, 85, 87, 87, 90, 90, 96, 96, 99, 99, 99, 99, 108, 108, 110, 110, 115, 115, 117, 117, 120, 120, 122, 122, 128, 128, 134, 134, 137, 137, 138, 138, 139, 139, 145, 145, 154, 154, 156, 156, 165, 165, 167, 167, 173, 173, 177, 177], "q = (0, 1/2, 1/2)": [61, 61, 71, 71, 76, 76, 76, 76, 78, 78, 80, 80, 86, 86, 87, 87, 91, 91, 96, 96, 99, 99, 103, 103, 105, 105, 112, 112, 112, 112, 118, 118, 121, 121, 122, 122, 130, 130, 134, 134, 136, 136, 137, 137, 138, 138, 146, 146, 155, 155, 156, 156, 165, 165, 168, 168, 173, 173, 177, 177], "q = (1/2, 1/2, 1/2)": [64, 64, 64, 64, 70, 70, 70, 70, 78, 78, 78, 78, 90, 90, 90, 90, 95, 95, 95, 95, 100, 100, 100, 100, 104, 104, 104, 104, 118, 118, 118, 118, 122, 122, 122, 122, 133, 133, 133, 133, 140, 140, 140, 140, 146, 146, 146, 146, 156, 156, 156, 156, 166, 166, 166, 166, 170, 170, 170, 170], "q = (1/2, 1/2, 0)": [64, 64, 64, 64, 69, 69, 69, 69, 78, 78, 78, 78, 91, 91, 91, 91, 96, 96, 96, 96, 100, 100, 100, 100, 102, 102, 102, 102, 119, 119, 119, 119, 123, 123, 123, 123, 133, 133, 133, 133, 139, 139, 139, 139, 146, 146, 146, 146, 156, 156, 156, 156, 167, 167, 167, 167, 170, 170, 170, 170]}, "dispersion_cm-1": {"(ζ, 0, 0)": {"ζ = 0": [0, 0, 0, 42, 43, 46, 48, 66, 67, 69, 69, 73, 75, 75, 77, 79, 83, 84, 88, 92, 94, 97, 99, 104, 105, 105, 105, 106, 111, 114, 116, 120, 120, 121, 121, 123, 130, 131, 132, 134, 134, 136, 140, 145, 146, 147, 151, 156, 156, 157, 161, 162, 162, 162, 162, 172, 173, 179, 179, 197], "ζ = 1/4*": [24, 25, 38, 43, 48, 48, 51, 63, 63, 64, 69, 71, 72, 74, 78, 79, 81, 84, 85, 90, 94, 95, 101, 102, 102, 106, 106, 108, 108, 111, 117, 119, 121, 122, 122, 123, 124, 129, 130, 130, 131, 136, 138, 140, 144, 150, 151, 154, 160, 162, 162, 162, 162, 163, 166, 172, 174, 179, 184, 194], "ζ = 1/2": [45, 45, 45, 45, 55, 55, 56, 56, 60, 60, 66, 66, 70, 70, 78, 78, 78, 78, 90, 90, 95, 95, 102, 102, 103, 103, 107, 107, 109, 109, 113, 113, 114, 114, 126, 126, 126, 126, 128, 128, 131, 131, 144, 144, 147, 147, 153, 153, 158, 158, 162, 162, 162, 162, 174, 174, 179, 179, 189, 189]}, "(0, ζ, 0)": {"ζ = 0": [0, 0, 0, 42, 43, 46, 48, 65, 67, 69, 69, 73, 75, 75, 77, 79, 83, 84, 88, 91, 93, 97, 99, 104, 105, 105, 105, 106, 111, 114, 116, 119, 120, 120, 121, 123, 128, 130, 132, 134, 134, 137, 140, 145, 146, 147, 147, 151, 156, 157, 160, 161, 162, 162, 162, 172, 173, 179, 192, 202], "ζ = 1/4*": [46, 46, 52, 55, 56, 58, 67, 71, 73, 76, 77, 82, 82, 86, 86, 86, 87, 90, 92, 92, 97, 99, 102, 102, 104, 107, 107, 107, 109, 112, 115, 117, 120, 122, 127, 128, 129, 129, 132, 136, 137, 138, 138, 141, 142, 143, 145, 147, 154, 154, 155, 156, 160, 161, 165, 168, 170, 176, 182, 195], "ζ = 1/2": [61, 61, 70, 70, 73, 73, 77, 77, 80, 80, 84, 84, 85, 85, 87, 87, 90, 90, 96, 96, 99, 99, 99, 99, 108, 108, 110, 110, 115, 115, 117, 117, 120, 120, 122, 122, 128, 128, 134, 134, 137, 137, 138, 138, 139, 139, 145, 145, 154, 154, 156, 156, 165, 165, 167, 167, 173, 173, 177, 177]}, "(0, 0, ζ)": {"ζ = 0": [0, 0, 0, 42, 45, 46, 48, 65, 67, 69, 69, 75, 75, 76, 77, 79, 83, 84, 88, 91, 93, 97, 99, 104, 105, 105, 106, 109, 111, 114, 116, 119, 120, 121, 123, 126, 128, 130, 131, 132, 134, 136, 137, 145, 145, 147, 151, 153, 156, 160, 161, 162, 162, 162, 162, 169, 172, 179, 192, 192], "ζ = 1/4*": [12, 12, 19, 34, 36, 53, 53, 56, 65, 70, 70, 74, 75, 77, 78, 82, 83, 85, 88, 89, 94, 98, 100, 103, 104, 105, 106, 108, 112, 114, 117, 119, 120, 121, 121, 124, 128, 128, 132, 132, 134, 137, 138, 141, 147, 147, 152, 155, 156, 159, 160, 162, 162, 162, 162, 166, 175, 179, 192, 192], "ζ = 1/2": [23, 23, 24, 24, 37, 37, 60, 60, 65, 65, 71, 71, 76, 76, 82, 82, 85, 85, 87, 87, 96, 96, 103, 103, 105, 105, 106, 106, 113, 113, 119, 119, 120, 120, 120, 120, 128, 128, 132, 132, 135, 135, 141, 141, 146, 146, 155, 155, 158, 158, 161, 161, 162, 162, 162, 162, 177, 177, 191, 191]}}, "density_of_states": {"bin_width_cm-1": 10, "percent_of_modes": [0, 0, 0, 1, 2, 3, 7, 8, 7, 7, 10, 8, 8, 9, 7, 7, 7, 5, 2, 1]}, "mean_frequency_cm-1": 115, "mean_frequency_by_element_cm-1": {"Sr": 109, "As": 123}, "debye_temperature_of_the_mean_frequency_K": 220, "widest_gap_cm-1": 0, "zero_point_energy_meV_per_atom": 21.3, "vibrational_free_energy_meV_per_atom": {"50 K": 20, "100 K": 14, "200 K": -12, "298 K": -49, "600 K": -210, "1000 K": -482}, "vibrational_entropy_J_per_K_mol_atoms": {"50 K": 5.9, "100 K": 16.9, "200 K": 32.1, "298 K": 41.7, "600 K": 58.8, "1000 K": 71.5}, "isochoric_heat_capacity_J_per_K_mol_atoms": {"50 K": 11.4, "100 K": 19.8, "200 K": 23.5, "298 K": 24.3, "600 K": 24.8, "1000 K": 24.9}, "isochoric_specific_heat_at_298_K_J_per_g_K": 0.294, "mean_on_site_force_constant_N_per_m": {"Sr": 68, "As": 73}, "rms_displacement_along_one_axis_at_298_K_Å": {"Sr": 0.108, "As": 0.102}, "rms_displacement_along_one_axis_at_0_K_Å": {"Sr": 0.045, "As": 0.046}, "rms_displacement_by_axis_at_298_K_Å": {"Sr": {"a": 0.107, "b": 0.108, "c": 0.108}, "As": {"a": 0.106, "b": 0.097, "c": 0.103}}}, "ground_state": {"method": "r²SCAN+rVV10", "program": "dft", "energy_above_hull_meV_per_atom": 0, "magnetic_order": "none"}, "notes_on_the_results": {"notes": ["The zone's boundary is listed only where a wave doubles the cell. The softest mode there has 65% of its kinetic energy on Sr and 35% on As, and moves the atoms mostly along b.", "The spectrum has no gap wider than 6 cm⁻¹."]}, "run_times": {"this_property": ["r²SCAN+rVV10 single point, 83 runs: from 12 s (20 atoms, 48 k-points) to 2.0 min (40 atoms, 24 k-points) on 16 vCPUs, summing to 57 min.", "r²SCAN DFPT permittivity and Born charges with their ground state (20 atoms, 48 k-points, 135-point k-mesh for the density and further k-points of its own for the field's response): 2.5 min on 16 vCPUs (AMD EPYC).", "phonopy, phonon spectrum and thermal properties from given force constants (20 atoms): 3 s on 4 vCPUs (AMD EPYC).", "phonopy, phonon density of states from given force constants (20 atoms): 2 s on 4 vCPUs (AMD EPYC).", "phonopy, phonon dispersion from given force constants (20 atoms): 2 s on 4 vCPUs (AMD EPYC).", "Together these used 16 vCPU-hours."]}}